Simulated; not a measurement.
{"formula": "HgB4O6F2", "space_group": "P-1", "property": "Bader charges", "method": {"name": "r²SCAN, with Bader's analysis of the density", "program": "our DFT code", "known_error": "In our tests on over 100 crystals, our DFT code's and VASP's mean charges of an element differed by 0.01 e in the median, and by about 0.3 e at most, in perchlorates, where our DFT code's match a calculation with all the electrons."}, "notes": ["Sites are numbered by element in the order of the structure's list, and are given only where an element's atoms differ by 0.05 e or more.", "A Bader charge is not an oxidation state: in a salt it's usually smaller, and in an alloy it also counts how the atoms share the space.", "Our own script averages the atoms' charges, and gives any maximum of the density on a bond between two like atoms of a non-metal or metalloid to those atoms.", "The values leave out spin–orbit coupling.", "The remaining notes are on the crystal's structure and ground state.", "The gap in r²SCAN is typically 20 to 30% too narrow, by our tests."], "caution": "The crystal's structure or ground state is in some doubt; see the notes after the results.", "values": {"mean_charges_e": {"Hg": 1.29, "B": 2.45, "O": -1.57, "F": -0.85}, "charges_of_unlike_sites_e": {"O1": -1.6, "O2": -1.45, "O3": -1.63, "O4": -1.62, "O5": -1.6, "O6": -1.51}, "mean_basin_volumes_Å3": {"Hg": 19.9, "B": 1.3, "O": 14.9, "F": 14.8}}, "structure": {"cell": {"a": 5.995, "b": 6.402, "c": 9.527, "alpha": 106.33, "beta": 97.66, "gamma": 116.88}, "sites": [["Hg", "2i", 0.1202, 0.4554, 0.2606], ["B", "2i", 0.0493, 0.2191, 0.8445], ["B", "2i", 0.2808, 0.0308, 0.7139], ["B", "2i", 0.3034, 0.3909, 0.6587], ["B", "2i", 0.4336, 0.1369, 0.2575], ["O", "2i", 0.1283, 0.0332, 0.8061], ["O", "2i", 0.1245, 0.3809, 0.7519], ["O", "2i", 0.2285, 0.8995, 0.1835], ["O", "2i", 0.3265, 0.8324, 0.6851], ["O", "2i", 0.3789, 0.2042, 0.6501], ["O", "2i", 0.4383, 0.3613, 0.2764], ["F", "2i", 0.1785, 0.3841, 1.001], ["F", "2i", 0.1771, 0.3508, 0.51]], "relaxed_in": "r²SCAN", "starting_structure": "a guess, made by putting other elements into another crystal's structure, and relaxing or resizing it with learned potentials"}, "ground_state": {"method": "r²SCAN", "program": "our DFT code", "energy_above_hull_meV_per_atom": 0, "magnetic_order": "none"}, "notes_on_the_results": {"notes": ["The basins leave out 3% of the cell, where the density is under 0.001 electrons per bohr³.", "The remaining notes are on the crystal's structure and ground state.", "The crystal's relaxation moved far from the starting structure."]}, "run_times": {"this_property": ["Our DFT code, r²SCAN single point with Bader charges (26 atoms, 144 k-points): 13 s on 16 vCPUs (AMD EPYC)."]}}